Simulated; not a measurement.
{"material": "I4₁/a BaWO₄(001) on P-43m Cu₃TaS₄(100)", "family": "junctions of semiconductors and insulators", "design": {"substrate": "Cu3TaS4", "film": "BaWO4", "fit": 1}, "method": "One abrupt interface between two stoichiometric slabs in vacuum, at 0 K, with the film strained to the substrate. Indices are on the axes of each space group's standard setting. Each crystal was relaxed beforehand in r²SCAN+rVV10 in VASP. The learned potential PET-MAD ranked its faces and endings, and with D3 chose the arrangement, and but for magnetic metals and some other magnets set the film's thinning and inner displacements and each slab's far face, which DFT holds as they are. r²SCAN+rVV10 in our DFT code (PAW, 480 eV, dipole correction) relaxed up to 6 Å on each side of the interface, and the same atoms of each slab alone, for up to three pairs of endings. The values are those of the pair with the highest work of separation less the cost of its two cuts, which is the potential's less what the bare slabs gain in DFT. That pair's bare substrate is then looked up in a table, made once beforehand, of the slabs that this library's calculations relaxed for the same cut of that face. The lowest in the same cell and on the same k-mesh is taken, unless one on another mesh, or in a smaller cell that tiles this one, is clearly lower. Any with more paired anions is passed over. The table's slab is run as it stands, in this cell and on this k-mesh, and here it's 0.26 J/m² lower than the search's own. So the work of separation, the substrate's bare levels and the dipole are that slab's. The bare film is the search's own, and may not be its lowest. The film is then joined to that slab again, as it is wherever under 0.5 J/m² of work is left. On that build the new cell ends 0.12 J/m² above the first, so the first is reported, with none of its values from that build. The field that carries the joined cell's band edges to the interface is still fitted with the search's own slab. Band edges are those of the unstrained bulk crystals in HSE06, plus any spin–orbit shift, lined up by the atoms' potentials in each slab's middle, and followed to the interface along any field there. The spin–orbit shifts of Cu₃TaS₄ and BaWO₄ are from r²SCAN in VASP.", "check_against_measurements": {"summary": "The valence offsets were compared with published measurements on 103 pairs, whatever face was measured, and the conduction offsets on 40, many of them derived from measured gaps. They were 0.91 and 0.93 eV off (root mean square). Half of the valence offsets were within 0.38 eV, but 19 missed by over 1 eV, and the worst by 3.9 eV. Sorted afterwards, those with a face that is said to be made neutral by a partly filled plane, or with a warning of a field, did no better than predicting no change, and those with a gap of over 6 eV were about 1.2 eV off. The work and the dipole are unchecked. About a fifth of the library was added after this comparison: most of its magnets, ordered alloys and semimetals, every crystal of over 24 atoms, and those with Pr, Nd or a noble gas.", "properties": {"valence offset": {"bar": "missed, with a mean error in a change of 0.92 eV, against a bar of 0.35 and 1.76 for predicting no change", "least_change_taken_as_resolved": "0.95 eV"}, "conduction offset": {"bar": "missed, with a mean error in a change of 0.70 eV, against a bar of 0.35 and 1.42 for predicting no change", "least_change_taken_as_resolved": "0.95 eV"}}}, "known_limit": "Our DFT code often warns that a k-mesh, which is shifted off Γ, lacks the crystal's symmetry. For 107 bulk crystals with that warning, the HSE06 gaps were within 0.1 eV of VASP's. Its effect on the slabs is untested.", "warnings": ["Nothing tests how far the two crystals would react in time, or whether this interface could be grown. Other faces, endings or oxygen contents can give very different values."], "caution": "Some of these results are doubtful; see the notes after them.", "substrate": {"formula": "Cu3TaS4", "space_group": "P-43m", "lattice_lengths_A": [5.448, 5.448, 5.448], "face": "(100)", "cells_in_the_ending": 2, "outer_planes_before_relaxing": "Cu, S₄ at 1.4 Å, Cu₄Ta₂ at 2.7 Å", "on_the_relaxed_bare_face": "each element's outermost atom lies at a depth of 0.0 Å for S, 1.3 Å for Ta and 1.3 Å for Cu", "hse06_gap_eV": 2.85, "r2scan_rvv10_gap_without_spin_orbit_coupling_eV": 2.06, "spin_orbit_coupling_included": true, "bare_ionisation_energy_eV": 6.71, "bare_electron_affinity_eV": 3.87}, "film": {"formula": "BaWO4", "space_group": "I4_1/a", "lattice_lengths_A": [5.609, 5.609, 12.56], "face": "(001)", "cells_in_the_ending": 1, "outer_planes_before_relaxing": "O₂, BaW at 1.0 Å, O₂ at 2.0 Å", "on_the_relaxed_bare_face": "each element's outermost atom lies at a depth of 0.0 Å for O, 0.9 Å for Ba and 1.0 Å for W", "note": "The lattice lengths are the unstrained crystal's, and the bare levels the strained film's.", "hse06_gap_eV": 6.22, "r2scan_rvv10_gap_without_spin_orbit_coupling_eV": 5.19, "spin_orbit_coupling_included": true, "bare_ionisation_energy_eV": 8.01, "bare_electron_affinity_eV": 1.8}, "fit": "2 cells of BaWO₄(001) on 2 of Cu₃TaS₄(100), with [1-10] along [011], in 59.4 Å² and 136 atoms; the film is strained by −2.9% and −2.9% in the plane and +1.9% along its normal", "values": {"valence_offset_eV": -2.81, "conduction_offset_eV": 0.56, "work_of_separation_J_per_m2": 0.48, "shortest_distance_across_A": 2.01, "interface_dipole_eV": -1.51, "alignment": "straddling (type I), with the lower conduction edge in Cu₃TaS₄ and the higher valence edge in Cu₃TaS₄"}, "standard_errors": {}, "definitions": {"valence_offset_eV": "The film's valence edge less the substrate's.", "conduction_offset_eV": "The film's conduction edge less the substrate's.", "work_of_separation_J_per_m2": "The energy to part the interface into two relaxed slabs, with the film still strained.", "shortest_distance_across_A": "The shortest distance between an atom of the substrate and one of the film.", "interface_dipole_eV": "How far joining raises the film's levels against the substrate's, from where a common vacuum level puts them."}, "search": ["the learned potential PET-MAD, with D3's dispersion, relaxed 32 placings, and has a work of separation of 0.80 J/m² for this one, against its own bare slabs", "Cu₃TaS₄(100) is made neutral by a partly filled outer plane, and ends, before relaxing and in 2 cells of its face, in Cu, S₄ at 1.4 Å, Cu₄Ta₂ at 2.7 Å", "BaWO₄ ends, before relaxing and in one cell of its face, in O₂, BaW at 1.0 Å, O₂ at 2.0 Å"], "other_endings": [], "bonding": "shortest distance across 2.01 Å (O–Cu, the film's atom first); contacts within 1.17 times their covalent radii and 0.7 Å of both atoms' shortest: O–Cu 3.4 per nm² at 2.01 Å, Ba–S 3.4 per nm² at 3.61 Å", "structure": {"cell_A": [[5.448, 5.448, 0.0], [-5.448, 5.448, 0.0], [0.0, 0.0, 53.76]], "symbols": "Cu S S S S Cu Cu Ta Cu Cu Ta S S S S Cu Cu S S S S Cu Cu Ta Cu Cu Ta S S S S Cu Cu S S S S Cu Cu Ta Cu Cu Ta S S S S Cu Cu S S S S Cu Cu Ta Cu Cu Ta S S S S Cu O O Ba W O O O O Ba W O O O O Ba W O O O O Ba W O O O O Ba W O O O O Ba W O O O O Ba W O O O O Ba W O O O O Ba W O O O O Ba W O O O O Ba W O O O O Ba W O O", "substrate_atoms": 64, "positions_from_the_learned_potential_A": [[2.72, 2.73, 6.71], [-1.38, 9.51, 7.87], [1.38, 1.38, 7.87], [-1.34, 4.11, 7.86], [1.34, 6.79, 7.86], [0.0, 8.09, 9.2], [2.64, 5.45, 9.2], [-2.72, 8.17, 9.24], [0.0, 2.8, 9.2], [-2.65, 5.45, 9.2], [-2.72, 2.72, 9.05], [1.39, 4.05, 10.56], [-1.4, 6.84, 10.56], [1.41, 9.48, 10.44], [4.03, 6.86, 10.44], [2.72, 2.72, 11.93], [2.72, 8.17, 11.85], [4.06, 4.06, 13.28], [1.39, 1.39, 13.28], [-1.39, 4.06, 13.28], [1.39, 6.84, 13.28], [-0.0, 8.17, 14.61], [2.72, 5.45, 14.61], [-2.72, 8.17, 14.61], [0.0, 2.72, 14.61], [-2.72, 5.45, 14.61], [-2.72, 2.72, 14.61], [1.39, 4.06, 15.94], [-1.39, 6.84, 15.94], [-4.06, 4.06, 15.94], [-1.39, 1.39, 15.94], [-2.72, 8.17, 17.33], [-2.72, 2.72, 17.33], [4.06, 4.06, 18.73], [1.39, 1.39, 18.73], [-1.39, 4.06, 18.73], [1.39, 6.84, 18.73], [-0.0, 8.17, 20.06], [2.72, 5.45, 20.06], [-2.72, 8.17, 20.06], [0.0, 2.72, 20.06], [-2.72, 5.45, 20.06], [-2.72, 2.72, 20.06], [1.39, 4.06, 21.39], [-1.39, 6.84, 21.39], [-4.06, 4.06, 21.39], [-1.39, 1.39, 21.39], [2.73, 2.73, 22.82], [-2.72, 2.73, 22.75], [4.01, 4.05, 24.22], [-4.0, 6.85, 24.22], [-1.4, 4.07, 24.11], [1.4, 6.83, 24.11], [0.0, 8.12, 25.41], [2.65, 5.45, 25.5], [-2.72, 8.18, 25.62], [0.0, 2.78, 25.41], [-2.64, 5.45, 25.5], [-2.72, 2.73, 25.43], [1.29, 4.08, 26.79], [-1.29, 6.82, 26.8], [1.36, 9.5, 26.75], [-1.35, 1.39, 26.75], [-2.72, 2.72, 27.99], [3.45, 6.94, 47.05], [1.99, 3.96, 47.05], [-0.0, 5.45, 46.13], [2.72, 8.17, 46.03], [-1.4, 8.94, 45.08], [1.41, 7.41, 45.07], [1.46, 4.71, 43.91], [3.98, 6.19, 43.9], [0.0, 8.17, 42.89], [2.72, 5.45, 42.89], [1.96, 6.69, 41.86], [3.49, 4.21, 41.86], [0.77, 4.22, 40.72], [-0.76, 1.24, 40.72], [2.72, 8.17, 39.69], [0.0, 5.45, 39.69], [1.24, 6.22, 38.66], [4.21, 4.68, 38.66], [-1.24, 1.96, 37.51], [1.23, 3.49, 37.51], [2.72, 5.45, 36.49], [-0.0, 8.17, 36.49], [-0.77, 9.41, 35.46], [0.77, 6.94, 35.46], [3.49, 6.94, 34.32], [1.96, 3.96, 34.31], [-0.0, 5.45, 33.33], [-2.72, 2.72, 33.28], [-1.48, 8.92, 32.27], [1.49, 7.41, 32.24], [1.43, 4.74, 31.18], [4.07, 6.29, 31.11], [-0.27, 8.2, 29.97], [2.67, 5.61, 30.24], [1.88, 6.88, 29.25], [3.31, 4.39, 29.16], [-2.0, 6.94, 47.05], [-3.46, 3.96, 47.05], [-0.0, 0.0, 46.13], [2.72, 2.72, 46.03], [-1.4, 3.49, 45.08], [1.41, 1.96, 45.07], [-3.98, 4.71, 43.91], [-1.46, 6.19, 43.9], [0.0, 2.73, 42.89], [-2.72, 5.45, 42.89], [-3.49, 6.69, 41.86], [-1.96, 4.21, 41.86], [0.77, 9.66, 40.72], [-0.76, 6.69, 40.72], [2.72, 2.72, 39.69], [-5.45, 5.45, 39.69], [-4.21, 6.22, 38.66], [-1.23, 4.68, 38.66], [-1.24, 7.4, 37.51], [1.23, 8.94, 37.51], [-2.72, 5.45, 36.49], [-0.0, 2.72, 36.49], [-0.77, 3.96, 35.46], [0.77, 1.49, 35.46], [-1.96, 6.94, 34.32], [-3.49, 3.96, 34.31], [-0.0, 10.9, 33.31], [2.72, 2.72, 33.3], [-1.49, 3.49, 32.24], [1.48, 1.97, 32.27], [-4.07, 4.6, 31.11], [-1.43, 6.16, 31.18], [0.27, 2.7, 29.97], [-2.67, 5.28, 30.24], [-3.33, 6.49, 29.16], [-1.87, 4.01, 29.25]], "relaxed_positions_A": [[2.72, 2.73, 6.71], [-1.38, 9.51, 7.87], [1.38, 1.38, 7.87], [-1.34, 4.11, 7.86], [1.34, 6.79, 7.86], [0.0, 8.09, 9.2], [2.64, 5.45, 9.2], [-2.72, 8.17, 9.24], [0.0, 2.8, 9.2], [-2.65, 5.45, 9.2], [-2.72, 2.72, 9.05], [1.39, 4.05, 10.56], [-1.4, 6.84, 10.56], [1.41, 9.48, 10.44], [4.03, 6.86, 10.44], [2.72, 2.72, 11.93], [2.72, 8.17, 11.85], [4.06, 4.06, 13.28], [1.39, 1.39, 13.28], [-1.39, 4.06, 13.28], [1.39, 6.84, 13.28], [0.0, 8.17, 14.61], [2.72, 5.45, 14.61], [-2.72, 8.17, 14.61], [0.0, 2.72, 14.61], [-2.72, 5.45, 14.61], [-2.72, 2.72, 14.61], [1.39, 4.06, 15.94], [-1.39, 6.84, 15.94], [-4.06, 4.06, 15.94], [-1.39, 1.39, 15.94], [-2.72, 8.17, 17.33], [-2.72, 2.72, 17.33], [4.06, 4.06, 18.73], [1.39, 1.39, 18.73], [-1.39, 4.06, 18.73], [1.39, 6.84, 18.73], [0.0, 8.17, 20.06], [2.72, 5.45, 20.06], [-2.72, 8.17, 20.06], [0.0, 2.72, 20.06], [-2.72, 5.45, 20.06], [-2.72, 2.72, 20.06], [1.39, 4.06, 21.39], [-1.39, 6.84, 21.39], [-4.06, 4.06, 21.39], [-1.39, 1.39, 21.39], [2.72, 2.72, 22.82], [-2.72, 2.72, 22.75], [4.02, 4.05, 24.22], [-4.01, 6.84, 24.22], [-1.39, 4.07, 24.11], [1.39, 6.83, 24.11], [-0.0, 8.12, 25.43], [2.65, 5.44, 25.49], [-2.72, 8.17, 25.62], [0.01, 2.77, 25.43], [-2.65, 5.45, 25.49], [-2.72, 2.72, 25.43], [1.3, 4.09, 26.8], [-1.3, 6.81, 26.81], [1.36, 9.5, 26.76], [-1.36, 1.39, 26.76], [-2.72, 2.72, 28.02], [3.45, 6.94, 47.06], [1.99, 3.96, 47.06], [-0.0, 5.45, 46.14], [2.72, 8.17, 46.04], [-1.41, 8.94, 45.09], [1.4, 7.41, 45.08], [1.46, 4.71, 43.92], [3.98, 6.19, 43.91], [-0.0, 8.17, 42.9], [2.72, 5.45, 42.9], [1.96, 6.69, 41.87], [3.49, 4.21, 41.87], [0.77, 4.22, 40.73], [-0.77, 1.24, 40.72], [2.72, 8.17, 39.7], [-0.0, 5.45, 39.7], [1.23, 6.22, 38.67], [4.21, 4.68, 38.67], [-1.24, 1.96, 37.52], [1.23, 3.49, 37.52], [2.72, 5.45, 36.5], [-0.0, 8.17, 36.5], [-0.77, 9.41, 35.47], [0.76, 6.94, 35.47], [3.49, 6.94, 34.32], [1.96, 3.96, 34.32], [-0.0, 5.45, 33.34], [-2.72, 2.73, 33.29], [-1.47, 8.93, 32.28], [1.49, 7.39, 32.26], [1.44, 4.71, 31.23], [4.06, 6.31, 31.16], [-0.26, 8.21, 29.97], [2.67, 5.62, 30.29], [1.86, 6.88, 29.29], [3.34, 4.43, 29.19], [-2.0, 6.94, 47.06], [-3.46, 3.96, 47.06], [-0.0, 0.0, 46.14], [2.72, 2.72, 46.04], [-1.41, 3.49, 45.09], [1.4, 1.96, 45.08], [-3.99, 4.71, 43.92], [-1.47, 6.19, 43.91], [-0.0, 2.73, 42.9], [-2.73, 5.45, 42.9], [-3.49, 6.69, 41.87], [-1.96, 4.21, 41.87], [0.77, 9.66, 40.73], [-0.77, 6.69, 40.72], [2.72, 2.72, 39.7], [-5.45, 5.45, 39.7], [-4.21, 6.22, 38.67], [-1.24, 4.68, 38.67], [-1.24, 7.41, 37.52], [1.23, 8.94, 37.52], [-2.73, 5.45, 36.5], [-0.0, 2.72, 36.5], [-0.77, 3.96, 35.47], [0.76, 1.49, 35.47], [-1.96, 6.94, 34.32], [-3.49, 3.96, 34.32], [-0.0, 10.9, 33.32], [2.72, 2.73, 33.3], [-1.49, 3.5, 32.26], [1.48, 1.97, 32.28], [-4.06, 4.58, 31.17], [-1.44, 6.18, 31.22], [0.27, 2.69, 29.97], [-2.67, 5.28, 30.29], [-3.35, 6.46, 29.19], [-1.87, 4.01, 29.3]], "largest_force_eV_per_A": 0.053}, "notes_on_the_results": {"warnings": ["Cu₃TaS₄'s bare levels, and so the dipole, are those of its partly filled plane, and may be far from a real surface's. So may the line-up, where the crystals hardly bond.", "In the slab of BaWO₄, the elements' potentials have shifted from the bulk's by amounts that differ by 0.30 eV, and their mean places its edges.", "Alone, the slab of Cu₃TaS₄ has rearranged, moving an atom of Cu by 3.9 Å. Its bare levels are that slab's, and the work is measured against it.", "The comparison with measurements had each search's own bare slabs and joined cell, so it doesn't test a work that is found this way."]}, "run_times": ["structure search with the learned potential PET-MAD and D3 (136 atoms): 245 s on 16 vCPUs (AMD EPYC).", "r²SCAN+rVV10 potentials and edges of a bulk crystal in our DFT code, 2 runs (8 to 12 atoms): 6 to 9 s each on 16 vCPUs (AMD EPYC).", "HSE06 band edges of a bulk crystal in our DFT code, 2 runs (8 to 12 atoms): 15 to 25 s each on 16 vCPUs (AMD EPYC, Intel Xeon).", "r²SCAN+rVV10 relaxation of a slab in our DFT code, 3 runs (64 to 136 atoms): 44 to 616 s each on 16 vCPUs (AMD EPYC, Intel Xeon).", "r²SCAN+rVV10 single point of a slab in our DFT code, 3 runs (64 to 136 atoms): 66 to 384 s each on 16 vCPUs (AMD EPYC, Intel Xeon).", "r²SCAN+rVV10 single point of the table's slab in our DFT code (64 atoms): 142 s on 16 vCPUs (Intel Xeon).", "r²SCAN+rVV10 single point of a slab in our DFT code, 2 runs (136 atoms): 284 to 645 s each on 16 vCPUs (AMD EPYC, Intel Xeon).", "r²SCAN+rVV10 single point of a slab in our DFT code, 2 runs (64 to 72 atoms): 113 to 174 s each on 8 vCPUs (Intel Xeon).", "potentials and band edges of a bulk crystal in our DFT code, in r²SCAN+rVV10, 2 runs (8 to 12 atoms): 5 to 6 s each on 16 vCPUs (AMD EPYC).", "search of a film's placings with the learned potential PET-MAD and D3 (136 atoms): 120 s on 16 vCPUs (AMD EPYC).", "r²SCAN+rVV10 relaxation of a slab in our DFT code (136 atoms): 140 s on 16 vCPUs (AMD EPYC).", "HSE06 band edges of Cu₃TaS₄, at listed points and over the zone, in our DFT code (8 atoms): 20 s on 16 vCPUs (AMD EPYC).", "HSE06 band edges of BaWO₄, at listed points and over the zone, in our DFT code (12 atoms): 16 s on 16 vCPUs (AMD EPYC)."]}